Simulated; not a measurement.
{"material": "R-3m AgInO₂(01-12) on I-42d CdSiAs₂(110)", "family": "junctions of semiconductors and insulators", "design": {"substrate": "CdSiAs2", "film": "AgInO2", "fit": 1}, "method": "One abrupt interface between two stoichiometric slabs in vacuum, at 0 K, with the film strained to the substrate. Indices are on the axes of each space group's standard setting. Each crystal was relaxed beforehand in r²SCAN+rVV10 in VASP. The learned potential PET-MAD ranked its faces and endings, and with D3 chose the arrangement, and but for magnetic metals and some other magnets set the film's thinning and inner displacements and each slab's far face, which DFT holds as they are. r²SCAN+rVV10 in our DFT code (PAW, 480 eV, dipole correction) relaxed up to 6 Å on each side of the interface, and the same atoms of each slab alone, for up to three pairs of endings. The values are those of the pair with the highest work of separation less the cost of its two cuts, which is the potential's less what the bare slabs gain in DFT. Band edges are those of the unstrained bulk crystals in HSE06, plus any spin–orbit shift from r²SCAN in VASP, lined up by the atoms' potentials in each slab's middle, and followed to the interface along any field there.", "check_against_measurements": {"summary": "The valence offsets were compared with published measurements on 103 pairs, whatever face was measured, and the conduction offsets on 40, many of them derived from measured gaps. They were 0.91 and 0.93 eV off (root mean square). Half of the valence offsets were within 0.38 eV, but 19 missed by over 1 eV, and the worst by 3.9 eV. Sorted afterwards, those with a face that is said to be made neutral by a partly filled plane, or with a warning of a field, did no better than predicting no change, and those with a gap of over 6 eV were about 1.2 eV off. The work and the dipole are unchecked. About a fifth of the library was added after this comparison: most of its magnets, ordered alloys and semimetals, every crystal of over 24 atoms, and those with Pr, Nd or a noble gas.", "properties": {"valence offset": {"bar": "missed, with a mean error in a change of 0.92 eV, against a bar of 0.35 and 1.76 for predicting no change", "least_change_taken_as_resolved": "0.95 eV"}, "conduction offset": {"bar": "missed, with a mean error in a change of 0.70 eV, against a bar of 0.35 and 1.42 for predicting no change", "least_change_taken_as_resolved": "0.95 eV"}}}, "known_limit": "Our DFT code often warns that a k-mesh, which is shifted off Γ, lacks the crystal's symmetry. For 107 bulk crystals with that warning, the HSE06 gaps were within 0.1 eV of VASP's. Its effect on the slabs is untested.", "warnings": ["Nothing tests how far the two crystals would react in time, or whether this interface could be grown. Other faces, endings or oxygen contents can give very different values."], "caution": "Some of these results are doubtful; see the notes after them.", "substrate": {"formula": "CdSiAs2", "space_group": "I-42d", "lattice_lengths_A": [5.9, 5.9, 10.918], "face": "(110)", "cells_in_the_ending": 1, "outer_planes_before_relaxing": "CdSiAs, As at 0.3 Å, CdSiAs at 2.2 Å, As at 2.4 Å", "on_the_relaxed_bare_face": "each element's outermost atom lies at a depth of 0.0 Å for As, 0.9 Å for Cd and 1.0 Å for Si", "hse06_gap_eV": 1.45, "r2scan_rvv10_gap_without_spin_orbit_coupling_eV": 1.13, "spin_orbit_coupling_included": true, "bare_ionisation_energy_eV": 5.32, "bare_electron_affinity_eV": 3.86}, "film": {"formula": "AgInO2", "space_group": "R-3m", "lattice_lengths_A": [3.275, 3.275, 18.912], "face": "(01-12)", "cells_in_the_ending": 1, "outer_planes_before_relaxing": "O, AgIn at 0.6 Å, O at 1.2 Å, O at 2.7 Å", "on_the_relaxed_bare_face": "each element's outermost atom lies at a depth of 0.0 Å for O, 0.5 Å for In and 0.6 Å for Ag", "note": "The lattice lengths are the unstrained crystal's, and the bare levels the strained film's.", "hse06_gap_eV": 1.62, "r2scan_rvv10_gap_without_spin_orbit_coupling_eV": 0.7, "spin_orbit_coupling_included": true, "bare_ionisation_energy_eV": 6.09, "bare_electron_affinity_eV": 4.48}, "fit": "4 cells of AgInO₂(01-12) on 2 of CdSiAs₂(110), with [2-1-10] along [1-11], in 91.1 Å² and 232 atoms; the film is strained by +5.0% and +0.6% in the plane and −2.5% along its normal", "values": {"valence_offset_eV": -1.28, "conduction_offset_eV": -1.12, "work_of_separation_J_per_m2": 1.27, "shortest_distance_across_A": 1.61, "interface_dipole_eV": -0.5, "alignment": "staggered (type II), with the lower conduction edge in AgInO₂ and the higher valence edge in CdSiAs₂"}, "standard_errors": {"valence_offset_eV": 0.2, "conduction_offset_eV": 0.2, "interface_dipole_eV": 0.2}, "definitions": {"valence_offset_eV": "The film's valence edge less the substrate's.", "conduction_offset_eV": "The film's conduction edge less the substrate's.", "work_of_separation_J_per_m2": "The energy to part the interface into two relaxed slabs, with the film still strained.", "shortest_distance_across_A": "The shortest distance between an atom of the substrate and one of the film.", "interface_dipole_eV": "How far joining raises the film's levels against the substrate's, from where a common vacuum level puts them.", "standard_errors": "Rough allowances for tied endings, a field in a slab, charge in r²SCAN's bands or a semimetal's gap on the k-mesh. They aren't statistical, and leave out the method's own error."}, "search": ["the learned potential PET-MAD, with D3's dispersion, relaxed 32 placings, and has a work of separation of 1.22 J/m² for this one", "CdSiAs₂ ends, before relaxing and in one cell of its face, in CdSiAs, As at 0.3 Å, CdSiAs at 2.2 Å, As at 2.4 Å", "AgInO₂ ends, before relaxing and in one cell of its face, in O, AgIn at 0.6 Å, O at 1.2 Å, O at 2.7 Å"], "other_endings": [], "bonding": "shortest distance across 1.61 Å (O–Si, the film's atom first); contacts within 1.17 times their covalent radii and 0.7 Å of both atoms' shortest: O–Si 2.2 per nm² at 1.61 Å, O–Cd 2.2 per nm² at 2.18–2.32 Å, Ag–As 2.2 per nm² at 2.59–2.68 Å, In–As 5.5 per nm² at 2.63–3.05 Å, Ag–Cd 1.1 per nm² at 3.00 Å", "structure": {"cell_A": [[6.871, 0.0, 0.0], [3.262, 13.259, 0.0], [0.0, 0.0, 60.48]], "symbols": "As Cd Si As As Cd Si As As Cd Si As As Cd Si As As Cd Si As As Cd Si As As Cd Si As As Cd Si As As Cd Si As As Cd Si As As Cd Si As As Cd Si As As Cd Si As As Cd Si As As Cd Si As As Cd Si As As Cd Si As As Cd Si As As Cd Si As As Cd Si As As Cd Si As As Cd Si As O Ag In O O Ag In O O Ag In O O Ag In O O Ag In O O Ag In O O Ag In O O Ag In O O Ag In O O Ag In O O Ag In O O Ag In O O Ag In O O Ag In O O Ag In O O Ag In O O Ag In O O Ag In O O Ag In O O Ag In O O Ag In O O Ag In O O Ag In O O Ag In O O Ag In O O Ag In O O Ag In O O Ag In O O Ag In O O Ag In O O Ag In O O Ag In O O Ag In O O Ag In O O Ag In O O Ag In O", "substrate_atoms": 88, "positions_from_the_learned_potential_A": [[2.68, 6.02, 7.51], [2.22, 3.59, 8.4], [6.37, 0.14, 8.46], [6.68, 2.44, 8.0], [6.08, 5.72, 9.89], [1.73, 6.61, 9.98], [5.93, 3.35, 10.05], [3.7, 2.6, 10.31], [7.12, 2.64, 12.0], [0.02, 0.02, 12.18], [2.5, 3.31, 12.19], [2.62, 5.67, 12.33], [3.52, 2.35, 14.09], [5.97, 3.31, 14.26], [3.44, -0.0, 14.26], [6.25, 5.93, 14.43], [2.82, 5.93, 16.18], [2.53, 3.31, 16.34], [0.0, -0.0, 16.34], [6.95, 2.35, 16.51], [6.05, 5.67, 18.26], [3.44, -0.0, 18.43], [5.97, 3.31, 18.43], [3.72, 2.62, 18.6], [7.16, 2.62, 20.35], [0.0, -0.0, 20.52], [2.53, 3.31, 20.52], [2.61, 5.67, 20.68], [3.52, 2.35, 22.43], [5.97, 3.31, 22.6], [3.44, -0.0, 22.6], [6.25, 5.93, 22.77], [2.81, 5.97, 24.56], [2.41, 3.37, 24.58], [10.1, 13.26, 24.68], [6.86, 2.35, 24.86], [6.09, 5.66, 26.54], [1.72, 6.57, 26.96], [5.8, 3.33, 26.73], [3.57, 2.55, 26.74], [6.8, 2.79, 28.74], [6.57, 0.05, 28.81], [2.32, 3.19, 28.63], [2.92, 5.53, 29.14], [7.74, 12.64, 7.51], [7.28, 10.22, 8.4], [4.56, 6.77, 8.46], [4.88, 9.07, 8.0], [4.27, 12.35, 9.89], [6.8, 13.24, 9.98], [4.13, 9.98, 10.05], [8.77, 9.23, 10.31], [5.32, 9.27, 12.0], [5.08, 6.65, 12.18], [7.57, 9.94, 12.19], [7.69, 12.3, 12.33], [8.58, 8.98, 14.09], [4.16, 9.94, 14.26], [1.63, 6.63, 14.26], [4.45, 12.56, 14.43], [7.88, 12.56, 16.18], [7.6, 9.94, 16.34], [5.07, 6.63, 16.34], [5.15, 8.98, 16.51], [4.24, 12.3, 18.26], [1.63, 6.63, 18.43], [4.16, 9.94, 18.43], [8.79, 9.25, 18.6], [5.35, 9.25, 20.35], [5.07, 6.63, 20.52], [7.6, 9.94, 20.52], [7.68, 12.3, 20.68], [8.58, 8.98, 22.43], [4.16, 9.94, 22.6], [1.63, 6.63, 22.6], [4.45, 12.56, 22.77], [7.85, 12.57, 24.54], [7.6, 9.96, 24.63], [5.07, 6.68, 24.67], [5.17, 9.02, 24.85], [4.17, 12.31, 26.66], [6.66, 13.19, 26.85], [4.2, 9.93, 26.84], [8.83, 9.2, 26.77], [5.44, 9.3, 28.8], [5.43, 6.61, 28.93], [7.74, 10.05, 28.64], [7.28, 12.31, 29.29], [3.86, 3.05, 52.97], [3.89, 1.04, 52.36], [5.58, 4.15, 52.41], [3.85, 5.58, 52.02], [5.57, 3.95, 50.29], [5.61, 1.94, 49.77], [3.85, 5.26, 49.86], [5.57, 6.54, 49.32], [3.85, 4.83, 47.75], [3.89, 2.79, 47.2], [5.57, 6.11, 47.21], [3.85, 7.39, 46.67], [5.56, 5.65, 45.1], [5.6, 3.61, 44.55], [3.84, 6.93, 44.56], [5.64, 1.58, 44.02], [3.83, 6.47, 42.45], [3.87, 4.44, 41.91], [5.63, 1.12, 41.91], [3.91, 2.4, 41.37], [5.54, 7.29, 39.8], [5.58, 5.26, 39.26], [3.91, 1.94, 39.26], [5.62, 3.22, 38.72], [3.9, 1.48, 37.16], [3.85, 6.08, 36.61], [5.61, 2.76, 36.61], [3.89, 4.04, 36.07], [5.65, 2.3, 34.5], [5.68, 6.92, 34.03], [3.97, 3.64, 33.99], [5.7, 4.91, 33.43], [4.13, 3.22, 31.9], [4.49, 1.18, 30.82], [5.78, 4.33, 31.31], [2.63, 2.33, 29.96], [7.3, 3.05, 52.97], [0.46, 1.04, 52.36], [2.14, 4.15, 52.41], [7.29, 5.58, 52.02], [2.14, 3.95, 50.29], [2.17, 1.94, 49.77], [7.29, 5.26, 49.86], [2.14, 6.54, 49.32], [7.29, 4.83, 47.75], [7.33, 2.79, 47.2], [2.13, 6.11, 47.21], [7.28, 7.39, 46.67], [2.13, 5.65, 45.1], [2.16, 3.61, 44.55], [7.28, 6.93, 44.56], [2.21, 1.58, 44.02], [7.27, 6.47, 42.45], [7.31, 4.44, 41.91], [2.2, 1.12, 41.91], [7.35, 2.4, 41.37], [2.1, 7.29, 39.8], [2.14, 5.26, 39.26], [7.34, 1.94, 39.26], [2.18, 3.22, 38.72], [0.46, 1.48, 37.16], [7.28, 6.08, 36.61], [2.18, 2.76, 36.61], [7.33, 4.04, 36.07], [2.23, 2.32, 34.49], [2.07, 6.93, 33.87], [7.38, 3.62, 34.01], [2.24, 4.88, 33.33], [7.41, 3.09, 31.95], [0.48, 0.95, 31.54], [2.25, 4.16, 31.32], [6.77, 5.89, 30.53], [7.21, 9.67, 52.97], [7.24, 7.67, 52.36], [8.93, 10.78, 52.41], [7.2, 12.21, 52.02], [8.92, 10.58, 50.29], [8.96, 8.56, 49.77], [7.2, 11.89, 49.86], [8.92, 13.17, 49.32], [7.2, 11.46, 47.75], [7.24, 9.42, 47.2], [8.92, 12.74, 47.21], [3.93, 0.76, 46.67], [8.91, 12.28, 45.1], [8.95, 10.24, 44.55], [3.93, 0.3, 44.56], [2.12, 8.21, 44.02], [7.18, 13.1, 42.45], [7.22, 11.06, 41.91], [2.11, 7.75, 41.91], [7.26, 9.03, 41.37], [5.63, 0.66, 39.8], [8.93, 11.89, 39.26], [7.25, 8.57, 39.26], [8.97, 9.85, 38.72], [7.25, 8.11, 37.16], [7.2, 12.71, 36.61], [8.96, 9.39, 36.61], [7.24, 10.67, 36.07], [8.9, 8.94, 34.49], [5.65, 0.3, 33.9], [7.17, 10.32, 33.97], [8.92, 11.53, 33.36], [7.1, 9.88, 31.9], [7.08, 7.76, 31.51], [8.97, 10.9, 31.3], [8.71, 9.41, 29.76], [3.78, 9.67, 52.97], [3.81, 7.67, 52.36], [5.49, 10.78, 52.41], [3.76, 12.21, 52.02], [5.49, 10.58, 50.29], [5.52, 8.56, 49.77], [3.77, 11.89, 49.86], [5.48, 13.17, 49.32], [3.77, 11.46, 47.75], [3.81, 9.42, 47.2], [5.48, 12.74, 47.21], [0.5, 0.76, 46.67], [5.47, 12.28, 45.1], [5.51, 10.24, 44.55], [0.49, 0.3, 44.56], [5.55, 8.21, 44.02], [3.75, 13.1, 42.45], [3.78, 11.06, 41.91], [5.55, 7.75, 41.91], [3.83, 9.03, 41.37], [2.19, 0.66, 39.8], [5.49, 11.89, 39.26], [3.82, 8.57, 39.26], [5.53, 9.85, 38.72], [3.81, 8.11, 37.16], [3.76, 12.71, 36.61], [5.53, 9.39, 36.61], [3.8, 10.67, 36.07], [5.51, 8.96, 34.51], [2.15, 0.28, 33.95], [3.77, 10.19, 33.96], [5.41, 11.55, 33.3], [3.73, 9.59, 31.89], [3.14, 7.65, 30.71], [5.32, 10.89, 31.18], [3.71, 12.22, 30.69]], "relaxed_positions_A": [[2.68, 6.02, 7.51], [2.22, 3.59, 8.4], [6.37, 0.14, 8.46], [6.68, 2.44, 8.0], [6.08, 5.72, 9.89], [1.73, 6.61, 9.98], [5.93, 3.35, 10.05], [3.7, 2.6, 10.31], [7.12, 2.64, 12.0], [0.02, 0.02, 12.18], [2.5, 3.31, 12.19], [2.62, 5.67, 12.33], [3.52, 2.35, 14.09], [5.97, 3.31, 14.26], [3.44, 0.0, 14.26], [6.25, 5.93, 14.43], [2.82, 5.93, 16.18], [2.53, 3.31, 16.34], [0.0, 0.0, 16.34], [6.95, 2.35, 16.51], [6.05, 5.67, 18.26], [3.44, 0.0, 18.43], [5.97, 3.31, 18.43], [3.72, 2.62, 18.6], [7.16, 2.62, 20.35], [0.0, 0.0, 20.52], [2.53, 3.31, 20.52], [2.61, 5.67, 20.68], [3.52, 2.35, 22.43], [5.97, 3.31, 22.6], [3.44, 0.0, 22.6], [6.25, 5.93, 22.77], [2.79, 5.99, 24.57], [2.38, 3.39, 24.55], [10.11, 13.24, 24.7], [6.86, 2.34, 24.88], [6.04, 5.66, 26.55], [1.63, 6.61, 26.95], [5.76, 3.33, 26.73], [3.53, 2.58, 26.73], [6.79, 2.8, 28.75], [6.55, 0.06, 28.82], [2.3, 3.23, 28.61], [2.74, 5.58, 29.21], [7.74, 12.64, 7.51], [7.28, 10.22, 8.4], [4.56, 6.77, 8.46], [4.88, 9.07, 8.0], [4.27, 12.35, 9.89], [6.8, 13.24, 9.98], [4.13, 9.98, 10.05], [8.77, 9.23, 10.31], [5.32, 9.27, 12.0], [5.08, 6.65, 12.18], [7.57, 9.94, 12.19], [7.69, 12.3, 12.33], [8.58, 8.98, 14.09], [4.16, 9.94, 14.26], [1.63, 6.63, 14.26], [4.45, 12.56, 14.43], [7.88, 12.56, 16.18], [7.6, 9.94, 16.34], [5.07, 6.63, 16.34], [5.15, 8.98, 16.51], [4.24, 12.3, 18.26], [1.63, 6.63, 18.43], [4.16, 9.94, 18.43], [8.79, 9.25, 18.6], [5.35, 9.25, 20.35], [5.07, 6.63, 20.52], [7.6, 9.94, 20.52], [7.68, 12.3, 20.68], [8.58, 8.98, 22.43], [4.16, 9.94, 22.6], [1.63, 6.63, 22.6], [4.45, 12.56, 22.77], [7.85, 12.57, 24.56], [7.58, 9.98, 24.6], [5.06, 6.67, 24.67], [5.17, 9.02, 24.87], [4.18, 12.31, 26.68], [6.66, 13.23, 26.88], [4.2, 9.93, 26.83], [8.83, 9.23, 26.75], [5.44, 9.29, 28.8], [5.21, 6.61, 28.85], [7.76, 10.0, 28.66], [7.27, 12.28, 29.34], [3.95, 3.01, 52.97], [3.98, 1.0, 52.36], [5.66, 4.11, 52.41], [3.93, 5.55, 52.02], [5.65, 3.92, 50.29], [5.69, 1.9, 49.77], [3.94, 5.23, 49.86], [5.65, 6.5, 49.32], [3.94, 4.79, 47.75], [3.97, 2.76, 47.2], [5.65, 6.07, 47.21], [3.93, 7.35, 46.67], [5.64, 5.61, 45.1], [5.68, 3.58, 44.56], [3.92, 6.89, 44.56], [5.72, 1.54, 44.02], [3.92, 6.43, 42.45], [3.95, 4.4, 41.91], [5.72, 1.08, 41.91], [4.0, 2.36, 41.37], [5.62, 7.25, 39.8], [5.66, 5.22, 39.26], [3.99, 1.9, 39.26], [5.7, 3.19, 38.72], [3.98, 1.44, 37.16], [3.93, 6.04, 36.61], [5.7, 2.73, 36.61], [3.97, 4.01, 36.07], [5.74, 2.27, 34.52], [5.7, 6.89, 33.99], [4.07, 3.6, 33.99], [5.79, 4.88, 33.41], [4.24, 3.13, 31.9], [4.45, 1.1, 30.83], [5.88, 4.25, 31.27], [2.66, 2.36, 29.92], [7.38, 3.01, 52.97], [0.54, 1.0, 52.36], [2.23, 4.11, 52.41], [7.37, 5.55, 52.02], [2.22, 3.92, 50.29], [2.26, 1.9, 49.77], [7.37, 5.23, 49.86], [2.22, 6.5, 49.32], [7.37, 4.79, 47.75], [7.41, 2.76, 47.2], [2.22, 6.07, 47.21], [7.37, 7.35, 46.67], [2.21, 5.61, 45.1], [2.25, 3.58, 44.56], [7.36, 6.89, 44.56], [2.29, 1.54, 44.02], [7.35, 6.43, 42.45], [7.39, 4.4, 41.91], [2.28, 1.08, 41.91], [7.43, 2.36, 41.37], [2.19, 7.25, 39.8], [2.22, 5.22, 39.26], [7.42, 1.9, 39.26], [2.27, 3.19, 38.72], [0.55, 1.44, 37.16], [7.37, 6.04, 36.61], [2.26, 2.73, 36.61], [7.41, 4.01, 36.07], [2.31, 2.29, 34.49], [2.2, 6.91, 33.86], [7.47, 3.6, 34.0], [2.35, 4.86, 33.35], [7.51, 3.06, 31.95], [0.56, 0.93, 31.55], [2.4, 4.08, 31.34], [6.48, 6.01, 30.52], [7.29, 9.64, 52.97], [7.33, 7.63, 52.36], [9.01, 10.74, 52.41], [7.28, 12.18, 52.02], [9.0, 10.55, 50.29], [9.04, 8.53, 49.77], [7.29, 11.86, 49.86], [9.0, 13.13, 49.32], [7.29, 11.42, 47.75], [7.32, 9.39, 47.2], [9.0, 12.7, 47.21], [4.02, 0.72, 46.67], [8.99, 12.24, 45.1], [9.03, 10.21, 44.56], [4.01, 0.26, 44.56], [2.2, 8.17, 44.02], [7.26, 13.06, 42.45], [7.3, 11.03, 41.91], [2.19, 7.71, 41.91], [7.34, 8.99, 41.37], [5.71, 0.62, 39.8], [9.01, 11.85, 39.26], [7.34, 8.53, 39.26], [9.05, 9.81, 38.72], [7.33, 8.07, 37.16], [7.28, 12.67, 36.61], [9.04, 9.36, 36.61], [7.32, 10.64, 36.07], [8.97, 8.91, 34.5], [5.72, 0.26, 33.95], [7.23, 10.28, 33.96], [8.96, 11.51, 33.39], [7.15, 9.88, 31.89], [7.01, 7.79, 31.46], [9.02, 10.88, 31.31], [8.77, 9.41, 29.77], [3.86, 9.64, 52.97], [3.89, 7.63, 52.36], [5.57, 10.74, 52.41], [3.85, 12.18, 52.02], [5.57, 10.55, 50.29], [5.61, 8.53, 49.77], [3.85, 11.86, 49.86], [5.57, 13.13, 49.32], [3.85, 11.42, 47.75], [3.89, 9.39, 47.2], [5.56, 12.7, 47.21], [0.58, 0.72, 46.67], [5.56, 12.24, 45.1], [5.6, 10.21, 44.56], [0.57, 0.26, 44.56], [5.64, 8.17, 44.02], [3.83, 13.06, 42.45], [3.87, 11.03, 41.91], [5.63, 7.71, 41.91], [3.91, 8.99, 41.37], [2.27, 0.62, 39.8], [5.57, 11.85, 39.26], [3.9, 8.53, 39.26], [5.62, 9.81, 38.72], [3.89, 8.07, 37.16], [3.85, 12.67, 36.61], [5.61, 9.36, 36.61], [3.89, 10.64, 36.07], [5.58, 8.92, 34.52], [2.23, 0.26, 33.95], [3.83, 10.18, 33.96], [5.47, 11.53, 33.31], [3.78, 9.59, 31.91], [3.1, 7.63, 30.89], [5.36, 10.89, 31.15], [3.72, 12.22, 30.7]], "largest_force_eV_per_A": 0.059}, "notes_on_the_results": {"warnings": ["In r²SCAN's narrower gaps the two crystals' bands overlap, so charge that passes between them may make the offsets too small.", "The joined cell has rearranged, moving an atom of O in AgInO₂ by 3.6 Å, and another search could end elsewhere."]}, "run_times": ["structure search with the learned potential PET-MAD and D3 (232 atoms): 589 s on 16 vCPUs (AMD EPYC).", "r²SCAN+rVV10 potentials and edges of a bulk crystal in our DFT code, 2 runs (4 to 8 atoms): 7 to 9 s each on 16 vCPUs (Intel Xeon).", "HSE06 band edges of a bulk crystal in our DFT code, 2 runs (4 to 8 atoms): 6 to 12 s each on 16 vCPUs (AMD EPYC).", "r²SCAN+rVV10 relaxation of a slab in our DFT code, 3 runs (88 to 232 atoms): 126 to 1,223 s each on 16 vCPUs (AMD EPYC).", "r²SCAN+rVV10 single point of a slab in our DFT code, 3 runs (88 to 232 atoms): 72 to 1,470 s each on 16 vCPUs (AMD EPYC, Intel Xeon)."]}